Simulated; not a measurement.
{"series": "Adsorption of the methylsilanes on bare β-Si₃N₄(0001)", "what_changes": "the number of methyl groups", "about": "These values are gathered from the members' own records, and the series may have further members that aren't given here. A pair of members is compared in the methods that have both. The methods disagree on it if two put it in opposite orders, each by more than any stated margin, and it's otherwise too close to tell if one is within that margin. Signs are counted likewise. A percentage is null where the mean size is within the margin. Agreement between methods doesn't show that they're right.", "quantities": [{"quantity": "adsorption energy, in eV", "methods_and_checks": ["Plane-wave PAW DFT, with one adsorbate in a periodic slab's cell. A learned potential proposed the poses, r²SCAN+rVV10 relaxed the best, and the other functionals took its lowest structure, which they relaxed again on metals and left as it was elsewhere, so another form may be lower in them. Each value is for the lowest structure found in which the adsorbate stays whole, counted from the clean slab and the free adsorbate, and is negative for binding. A member that reacted in every start, or in effect in its lowest structure, is missing. Reactions weren't searched for and no barrier was calculated, so a member with no remark on a lower product may be only metastable too. Members can also differ in their cell, as each one's coverage shows, and unlike surfaces in their slab's thickness and in how fully they're ended."], "members": [{"member": "SiH4", "note": "0.7 per nm²; H bonded to the surface's Si at 1.64 Å; counted from a metastable form of the clean slab; the search also met a lower product of a reaction, at -3.94 eV in r²SCAN+rVV10; its class is unchecked against measurements", "r²SCAN+rVV10": -0.98, "rev-vdW-DF2": -0.9, "RPBE-D3": -0.84, "HSE06-D3": -1.09, "ωB97M-V": -0.97}, {"member": "SiHMe3", "note": "0.7 per nm²; H bonded to the surface's Si at 1.60 Å; counted from a metastable form of the clean slab; the search also met a lower product of a reaction, at -4.33 eV in r²SCAN+rVV10; its class is unchecked against measurements", "r²SCAN+rVV10": -1.49, "rev-vdW-DF2": -1.37, "RPBE-D3": -1.34, "HSE06-D3": -1.63, "ωB97M-V": -1.5}, {"member": "SiMe4", "note": "0.7 per nm²; C bonded to the surface's Si at 2.01 Å; counted from a metastable form of the clean slab; the search also met a lower product of a reaction, at -7.72 eV in r²SCAN+rVV10; its class is unchecked against measurements", "r²SCAN+rVV10": -1.19, "rev-vdW-DF2": -1.04, "RPBE-D3": -0.99, "HSE06-D3": -1.36, "ωB97M-V": -1.2}], "agreement": {"margin": 0.05, "all methods": {"on_each_member's_sign": {"agree": 3, "disagree": 0}, "on_each_pair's_order": {"agree": 3, "disagree": 0}}, "rev-vdW-DF2 against r²SCAN+rVV10": {"on_each_member's_sign": {"agree": 3, "disagree": 0}, "on_each_pair's_order": {"agree": 3, "disagree": 0}, "mean_difference": 0.117, "mean_absolute_difference_as_percent_of_the_mean_size": 9.6, "mean_absolute_difference_in_changes_between_members_as_percent_of_their_mean_size": 13.7}, "RPBE-D3 against r²SCAN+rVV10": {"on_each_member's_sign": {"agree": 3, "disagree": 0}, "on_each_pair's_order": {"agree": 3, "disagree": 0}, "mean_difference": 0.163, "mean_absolute_difference_as_percent_of_the_mean_size": 13.4, "mean_absolute_difference_in_changes_between_members_as_percent_of_their_mean_size": 11.8}, "HSE06-D3 against r²SCAN+rVV10": {"on_each_member's_sign": {"agree": 3, "disagree": 0}, "on_each_pair's_order": {"agree": 3, "disagree": 0}, "mean_difference": -0.14, "mean_absolute_difference_as_percent_of_the_mean_size": 11.5, "mean_absolute_difference_in_changes_between_members_as_percent_of_their_mean_size": 11.8}, "ωB97M-V against r²SCAN+rVV10": {"on_each_member's_sign": {"agree": 3, "disagree": 0}, "on_each_pair's_order": {"agree": 3, "disagree": 0}, "mean_difference": -0.00333, "mean_absolute_difference_as_percent_of_the_mean_size": 0.8, "mean_absolute_difference_in_changes_between_members_as_percent_of_their_mean_size": 3.9}}}]}